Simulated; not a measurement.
{"series": "The slip by 1/3[-1 2 -1 0] on (1 0 -1 0) in hcp Os, by normal strain", "what_changes": "the normal strain", "about": "These values are gathered from the members' own records, and the series may have further members that aren't given here. A pair of members is compared in the methods that have both. The methods disagree on it if two put it in opposite orders, each by more than any stated margin, and it's otherwise too close to tell if one is within that margin. Signs are counted likewise. A percentage is null where the mean size is within the margin. Agreement between methods doesn't show that they're right.", "quantities": [{"quantity": "the highest energy on the straight path, in mJ/m²", "methods_and_checks": [{"for": ["−3% of normal strain", "+3% of normal strain"], "about": "r²SCAN relaxed a member in our DFT code, with plane waves and PAW, and any other functional is a single point on that structure, scaled to its own volume but for HSE06 and TASK. The strain lies along the normal, with the plane's lattice held. Every functional's energy is at r²SCAN's constant normal stress, and counts the work done against that, which is most of the strain's effect, so their agreement on it says little. The energy of slip hasn't been checked against measurements. The effect of strain or of carriers hasn't been checked against measurements."}, {"for": ["none"], "about": "r²SCAN relaxed a member in our DFT code, with plane waves and PAW, and any other functional is a single point on that structure, scaled to its own volume but for HSE06 and TASK. The energy of slip hasn't been checked against measurements."}], "members": [{"member": "−3% of normal strain", "r2SCAN": 2127.0, "PBEsol": 2156.0, "RPBE": 1992.0, "LDA": 2185.0, "r2SCAN in VASP": 2131.0}, {"member": "none", "note": "The free path has a cusp or a jump between two of its points, so its true top may lie between them.", "r2SCAN": 1580.0, "PBEsol": 1599.0, "RPBE": 1437.0, "LDA": 1632.0}, {"member": "+3% of normal strain", "note": "The free path has a cusp or a jump between two of its points, so its true top may lie between them.", "r2SCAN": 1133.0, "PBEsol": 1149.0, "RPBE": 984.0, "LDA": 1185.0}], "agreement": {"margin": 5.0, "all methods": {"on_each_member's_sign": {"agree": 3, "disagree": 0}, "on_each_pair's_order": {"agree": 3, "disagree": 0}}, "PBEsol against r2SCAN": {"on_each_member's_sign": {"agree": 3, "disagree": 0}, "on_each_pair's_order": {"agree": 3, "disagree": 0}, "mean_difference": 21.3, "mean_absolute_difference_as_percent_of_the_mean_size": 1.3, "mean_absolute_difference_in_changes_between_members_as_percent_of_their_mean_size": 1.3}, "RPBE against r2SCAN": {"on_each_member's_sign": {"agree": 3, "disagree": 0}, "on_each_pair's_order": {"agree": 3, "disagree": 0}, "mean_difference": -142.0, "mean_absolute_difference_as_percent_of_the_mean_size": 8.8, "mean_absolute_difference_in_changes_between_members_as_percent_of_their_mean_size": 1.4}, "LDA against r2SCAN": {"on_each_member's_sign": {"agree": 3, "disagree": 0}, "on_each_pair's_order": {"agree": 3, "disagree": 0}, "mean_difference": 54.0, "mean_absolute_difference_as_percent_of_the_mean_size": 3.3, "mean_absolute_difference_in_changes_between_members_as_percent_of_their_mean_size": 0.6}}}, {"quantity": "the highest energy on the path that relaxes sideways, in mJ/m²", "methods_and_checks": [{"for": ["−3% of normal strain", "+3% of normal strain"], "about": "r²SCAN relaxed a member in our DFT code, with plane waves and PAW, and any other functional is a single point on that structure, scaled to its own volume but for HSE06 and TASK. The strain lies along the normal, with the plane's lattice held. Every functional's energy is at r²SCAN's constant normal stress, and counts the work done against that, which is most of the strain's effect, so their agreement on it says little. The energy of slip hasn't been checked against measurements. The effect of strain or of carriers hasn't been checked against measurements."}, {"for": ["none"], "about": "r²SCAN relaxed a member in our DFT code, with plane waves and PAW, and any other functional is a single point on that structure, scaled to its own volume but for HSE06 and TASK. The energy of slip hasn't been checked against measurements."}], "members": [{"member": "−3% of normal strain", "r2SCAN": 1964.0, "PBEsol": 2011.0, "RPBE": 1839.0, "LDA": 2033.0, "r2SCAN in VASP": 1967.0}, {"member": "none", "note": "The free path has a cusp or a jump between two of its points, so its true top may lie between them.", "r2SCAN": 1512.0, "PBEsol": 1527.0, "RPBE": 1374.0, "LDA": 1558.0}, {"member": "+3% of normal strain", "note": "The free path has a cusp or a jump between two of its points, so its true top may lie between them.", "r2SCAN": 1097.0, "PBEsol": 1111.0, "RPBE": 956.0, "LDA": 1144.0}], "agreement": {"margin": 5.0, "all methods": {"on_each_member's_sign": {"agree": 3, "disagree": 0}, "on_each_pair's_order": {"agree": 3, "disagree": 0}}, "PBEsol against r2SCAN": {"on_each_member's_sign": {"agree": 3, "disagree": 0}, "on_each_pair's_order": {"agree": 3, "disagree": 0}, "mean_difference": 25.3, "mean_absolute_difference_as_percent_of_the_mean_size": 1.7, "mean_absolute_difference_in_changes_between_members_as_percent_of_their_mean_size": 3.8}, "RPBE against r2SCAN": {"on_each_member's_sign": {"agree": 3, "disagree": 0}, "on_each_pair's_order": {"agree": 3, "disagree": 0}, "mean_difference": -135.0, "mean_absolute_difference_as_percent_of_the_mean_size": 8.8, "mean_absolute_difference_in_changes_between_members_as_percent_of_their_mean_size": 1.8}, "LDA against r2SCAN": {"on_each_member's_sign": {"agree": 3, "disagree": 0}, "on_each_pair's_order": {"agree": 3, "disagree": 0}, "mean_difference": 54.0, "mean_absolute_difference_as_percent_of_the_mean_size": 3.5, "mean_absolute_difference_in_changes_between_members_as_percent_of_their_mean_size": 2.7}}}]}